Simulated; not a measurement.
{"material": "amorphous Ge₃₉Te₆₁", "family": "chalcogenide glasses", "design": {"Ge": 39, "As": 0, "Sb": 0, "Si": 0, "Ga": 0, "chalcogens": {"Te": 100}}, "nominal_atomic_percent": {"Ge": 39, "Te": 61.0}, "method": "One small cell of this glass, which a learned potential quenched from the melt. r²SCAN-D3 in the DFT code relaxed the atoms without spin, in a cell whose volume the potential had set, and HSE06 was run on the result. A gap lies between a cell's highest filled and lowest empty levels at Γ. The gap without tail states leaves about four orbitals per hundred atoms out of each band. The formation energy is from the elements' crystals, with no correction. The quench is many orders of magnitude faster than any real melt's, and the glass has no hydrogen or pores, so a deposited film may be denser or lighter. This composition may crystallise or unmix when it is really melted. In tests r²SCAN-D3 lowered the potential's resting cells by 20 to 75 meV/atom, so the potential's structures are approximate.", "check_against_measurements": "None of these values has been checked against measurements.", "atoms_in_the_cell": {"Ge": 31, "Te": 49}, "shows_crystalline_order": false, "formation_energy_ev_per_atom": 0.044, "r2scan_gap_ev": 0.221, "r2scan_gap_without_tail_states_ev": 0.876, "hse06_gap_ev": 0.335, "hse06_gap_without_tail_states_ev": 1.137, "relaxation": {"converged": true, "steps": 19, "energy_change_ev": -1.583, "largest_force_left_ev_per_angstrom": 0.036}, "structure_from_the_learned_potential": {"cubic_cell_side_angstrom": 13.757, "positions_angstrom": {"Ge": [[5.301, 2.937, 8.346], [8.355, 9.291, 13.47], [8.393, 8.364, 6.025], [10.044, 5.318, 7.539], [3.824, 6.12, 12.665], [3.826, 1.184, 1.209], [0.972, 10.215, 5.931], [8.358, 13.093, 5.771], [6.381, 8.811, 10.385], [12.933, 1.499, 8.324], [2.533, 13.741, 7.829], [13.211, 0.065, 13.522], [2.117, 4.238, 0.626], [2.158, 8.796, 10.523], [10.471, 3.468, 1.626], [9.902, 1.188, 12.543], [10.962, 5.48, 5.147], [4.674, 9.791, 13.61], [12.085, 13.533, 6.76], [4.262, 7.847, 4.874], [7.004, 10.419, 3.278], [0.715, 6.68, 10.004], [11.812, 8.874, 11.71], [0.663, 6.361, 4.149], [9.08, 2.139, 7.89], [12.657, 8.85, 6.862], [4.568, 8.678, 7.213], [12.994, 3.178, 1.744], [3.398, 4.56, 7.848], [0.215, 3.641, 7.497], [6.265, 2.48, 12.105]], "Te": [[9.732, 0.881, 1.662], [0.801, 0.232, 9.849], [2.1, 8.991, 3.773], [11.983, 7.85, 4.416], [2.009, 2.429, 2.646], [11.045, 2.441, 9.817], [1.749, 4.236, 10.089], [12.265, 9.361, 0.489], [2.322, 2.349, 6.41], [6.806, 9.965, 7.567], [12.971, 3.811, 4.862], [4.442, 7.048, 9.277], [4.868, 0.462, 9.13], [12.362, 13.755, 2.258], [6.351, 7.564, 12.987], [9.362, 9.878, 11.146], [3.69, 2.111, 12.488], [12.129, 6.339, 11.184], [10.268, 7.952, 8.099], [4.809, 11.369, 4.365], [5.885, 0.119, 5.155], [3.127, 12.382, 1.454], [2.247, 8.277, 13.219], [3.595, 5.34, 5.012], [7.283, 11.403, 0.847], [13.53, 10.193, 10.258], [9.646, 4.374, 13.048], [11.367, 12.713, 12.093], [7.479, 0.204, 11.946], [8.447, 13.163, 8.453], [7.497, 5.791, 6.903], [6.675, 2.964, 6.085], [0.519, 6.791, 7.377], [2.782, 10.509, 7.822], [0.397, 12.731, 5.331], [13.359, 2.58, 12.847], [10.264, 1.237, 5.428], [7.039, 3.896, 0.442], [6.974, 3.97, 10.09], [9.299, 10.976, 4.486], [9.994, 8.069, 1.324], [13.745, 5.798, 1.469], [9.133, 4.771, 3.433], [4.125, 5.69, 1.58], [4.674, 10.784, 11.106], [1.631, 12.479, 12.898], [6.519, 7.85, 3.41], [6.152, 1.769, 2.268], [10.925, 11.749, 8.257]]}}, "structure_relaxed_by_dft": {"cubic_cell_side_angstrom": 13.757, "positions_angstrom": {"Ge": [[5.309, 3.055, 8.387], [8.39, 9.514, 13.616], [8.575, 7.891, 6.061], [10.867, 5.273, 7.664], [3.971, 6.489, 12.927], [3.663, 1.049, 1.28], [0.898, 10.189, 5.872], [8.312, 12.764, 6.086], [6.604, 8.598, 10.082], [12.856, 1.472, 8.327], [2.673, 0.028, 7.656], [12.988, 0.085, 13.521], [2.095, 4.261, 0.44], [2.201, 8.879, 10.584], [10.328, 3.7, 1.531], [10.032, 1.433, 12.39], [10.992, 5.573, 5.114], [4.91, 9.897, 13.339], [12.067, 13.445, 6.812], [4.106, 7.856, 4.78], [6.826, 10.643, 3.183], [0.88, 6.715, 9.973], [12.066, 8.837, 11.946], [0.616, 6.245, 4.095], [8.738, 1.599, 8.174], [12.68, 8.855, 6.809], [4.45, 8.545, 7.147], [12.87, 3.277, 1.596], [3.399, 4.487, 7.684], [0.09, 3.565, 7.258], [6.166, 2.309, 12.196]], "Te": [[9.523, 1.13, 1.647], [0.917, 0.35, 9.734], [2.021, 8.989, 3.665], [12.107, 7.92, 4.318], [1.777, 2.468, 2.462], [10.82, 2.478, 9.616], [1.781, 4.238, 9.879], [12.269, 9.704, 0.67], [2.264, 2.361, 6.296], [6.819, 9.626, 7.3], [12.813, 3.711, 4.682], [4.554, 6.792, 9.075], [4.996, 0.58, 9.038], [12.129, 0.312, 2.247], [6.51, 7.66, 13.036], [9.514, 9.385, 11.283], [3.645, 1.676, 12.501], [12.544, 6.26, 11.541], [10.259, 7.831, 8.279], [4.828, 11.724, 4.506], [6.162, 0.267, 5.244], [2.871, 12.334, 1.699], [2.37, 8.544, 13.339], [3.655, 5.31, 4.818], [7.172, 11.707, 0.747], [13.629, 10.218, 10.389], [9.453, 4.752, 13.011], [11.185, 12.797, 12.033], [7.645, 0.233, 11.762], [8.723, 12.62, 8.79], [8.145, 5.634, 7.665], [6.818, 3.471, 6.236], [0.587, 6.789, 7.304], [2.752, 10.405, 7.778], [0.269, 12.747, 5.214], [13.238, 2.584, 12.749], [9.999, 1.055, 5.729], [6.949, 3.874, 0.442], [6.531, 4.171, 10.425], [9.16, 10.96, 4.379], [9.977, 8.462, 1.624], [13.749, 5.898, 1.374], [9.063, 4.919, 3.486], [4.146, 5.469, 1.689], [5.092, 10.716, 10.751], [1.241, 12.182, 13.216], [6.231, 8.079, 3.258], [5.933, 1.734, 2.287], [11.046, 11.27, 7.841]]}}, "run_times": ["a learned potential's quench at 0.5 K/ps in LAMMPS, 4 melts to a run, 4 runs (400 atoms): 4,100 to 7,292 s each on 4 vCPUs (AMD EPYC, Intel Xeon).", "a learned potential's quench of 6 small cells in LAMMPS (80 atoms): 194 s on 4 vCPUs (AMD EPYC).", "r²SCAN-D3 relaxation, 6 runs (79 to 80 atoms): 192 to 386 s each on 16 vCPUs (AMD EPYC).", "r²SCAN-D3 single point, 6 runs (79 to 80 atoms): 9 to 18 s each on 16 vCPUs (AMD EPYC, Intel Xeon).", "HSE06 single point, 6 runs (79 to 80 atoms): 26 to 116 s each on 16 vCPUs (AMD EPYC)."]}